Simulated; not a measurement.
{"capacitor": "A film of polar (Pca2₁) Hf₀.₅Zr₀.₅O₂ (111), 6 cation planes thick, at the polar bulk's lattice, between Ru(0001) electrodes, polarised upwards, with one O vacancy just under cation plane 3 (by its place in the cubic fluorite), on a site that is fourfold in the bulk", "model": "It's a periodic stack at 0 K, which starts as one domain with abrupt, coherent interfaces, though the search may move their outermost anions. One slab of the electrode joins the film's top to the next image's bottom, which shorts the capacitor. The cell's area is 45.3 Å², each plane has 4 of the film's cations, and the electrodes are strained onto it. The alloy is one ordered arrangement, with the same composition in every layer, so its gap can differ from a random alloy's. Unless a change is named, the film starts stoichiometric, with each face ending in a whole plane of O, one for each outermost cation. Its polar axis is at about 55° to its normal. Polarisation is counted from the cubic fluorite's, with every O kept between its two planes of cations.", "method": "Plane-wave PAW DFT in VASP 6.6.1 at 520 eV, with 4 irreducible k-points, Gaussian smearing of 0.15 eV and no spin. For each face the learned potential PET-MAD proposed structures, from a basin-hopping search of the registry and the outermost atoms' places, at one orientation of the electrode. Where it found several low ones, they were ranked by three DFT steps each, in a film of 4 cation planes whose middle was held as in the bulk. The whole stack's atoms and its third cell vector were then relaxed in r²SCAN+rVV10, with PET-MAD proposing the steps. Every other method is a single point on that structure. In that relaxed stack PET-MAD tried 2 anions to take. After three DFT steps its best starts had 0.02 eV, 0.00 eV and 0.00 eV (from the unrelaxed site) over the one that was relaxed in r²SCAN+rVV10, as a neutral cell. The defect repeats every 45 Å² (2.2×10¹⁴ cm⁻²), with its nearest image 7.1 Å away. A defect can trade electrons with the electrodes, and a charged one is then a sheet of charge, which can cost more than a dilute one would. The O goes to O₂ at 0 K, with no zero-point energy or correction of the molecule's binding. Where atoms took each other's sites, the defect is given where it ended. The emptied site is carried with the cation planes beside it. The bands' shifts are those of the electrostatic potential at the cations. A barrier is the distance from the Fermi level to the film's band edge, extrapolated to its outermost cations along the straight line of the electrostatic potential at its middle's atoms, whose slope is the field. In a polar (001) fluorite that line is fitted with a tail from each face, which falls to 31% a plane, so its field is the one that the middle would have without the faces' distortions. r²SCAN+rVV10's edges are those of a crystal that repeats the film's middle, on a Γ-centred mesh and without spin–orbit coupling. A layer's offset is null where it lacks a fifth or more of the bulk's anions.", "known_errors": "These energies have no measured values to be checked against. Faces of nearly the same energy can have very different barriers, and the search can miss a lower one. Between HfO₂, Hf₀.₅Zr₀.₅O₂ and ZrO₂ on one electrode, beyond the usual shift between those films, 30% of the barriers differed by over 0.25 eV (14% of their mean), and the worst by 2.5 eV, which can reverse the change on switching. So such a difference may come from the face that was found, and not from the film or electrode.", "numerical_checks": "The relaxation took 4 DFT points, and left a largest force of 0.028 eV/Å. A single point with spin gave no converged result.", "the_film's_bulk": {"lattice": "stress-free", "atoms_in_its_cell": 12, "that_cell's_r²SCAN+rVV10_edges_A": [5.245, 5.035, 5.057], "angles_deg": [90.0, 90.0, 90.0], "gaps_eV": {"r²SCAN+rVV10": 4.59, "PBEsol": 4.03, "LDA": 3.97, "RPBE": 4.14, "TASK": 5.33, "HSE06": 5.75}, "the_polar_phase's_r²SCAN+rVV10_polarisation_across_the_film_uC_per_cm2": 31.9, "its_PBEsol_optical_permittivity": 5.31}, "the_electrodes": {"crystal": "hcp Ru", "face": "Ru(0001)", "r²SCAN+rVV10_bulk_a_b_c_A": [2.699, 2.699, 4.255], "principal_strains_to_fit_the_film_percent": [2.6, -0.1], "atomic_planes": 6, "atoms_in_its_first_plane": {"Ru": 7}}, "energy_to_make_it_eV": {"r²SCAN+rVV10": 6.6, "PBEsol": 6.07, "LDA": 6.57, "RPBE": 5.51, "the_methods_agree_in_sign": "yes", "PBEsol_on_a_finer_k-mesh": 6.07}, "without_the_defect": {"outcome": "It stays polar, with 109% of the bulk's polarisation across its middle.", "r²SCAN+rVV10_barriers_at_the_bottom_and_top_eV": {"for_electrons": [1.82, 2.02], "for_holes": [2.77, 2.56]}, "r²SCAN+rVV10_upward_field_MV_per_cm": 1.4}, "r²SCAN+rVV10_surroundings": {"the_emptied_site": {"height_above_the_bottom_cation_plane_A": 5.24, "its_nearest_atoms_before_A": "Hf 2.11; Hf 2.14; Zr 2.23; Zr 2.24; O 2.52; O 2.53; O 2.54; O 2.63", "and_after_A": "Hf 2.08; Hf 2.14; Zr 2.22; Zr 2.29; O 2.42; O 2.44; O 2.49; O 2.60"}, "electrons_that_the_electrode's_own_atoms_gain_at_the_bottom_and_top_by_Bader": [0.03, 0.03], "cation_planes_from_the_bottom": {"height_A": [0.0, 2.96, 5.89, 8.84, 11.79, 14.72], "cations'_offset_above_their_layer's_anions_A": [0.15, 0.17, 0.19, 0.19, 0.19, 0.24], "that_offset_in_the_bulk_A": [0.17, 0.17, 0.17, 0.17, 0.17, 0.17], "states_at_the_Fermi_level_per_eV_and_cation": [0.093, 0.11, 0.17, 0.0038, 0.0066, 0.13], "cations'_mean_Bader_charge_e": [2.57, 2.54, 2.51, 2.67, 2.67, 2.51], "that_offset_without_the_defect_A": [0.16, 0.19, 0.18, 0.18, 0.18, 0.23], "the_defect's_shift_of_the_bands_against_the_Fermi_level_eV": [-0.02, -0.02, 0.06, -0.06, -0.02, 0.0]}}, "r²SCAN+rVV10_structure": {"formula": "O47Hf12Zr12Ru42", "cell_A": [[-3.486, 6.227, 0.0], [-7.27, 0.0, 0.0], [1.648, 1.484, 30.81]], "only_these_atoms_are_printed": "those within 4.5 Å of the defect", "the_emptied_site_x_y_z_A": [-5.34, 5.33, 5.24], "atoms_x_y_z_A": "O -0.65 0.41 1.73; O -4.55 3.74 1.95; O -6.81 6.20 2.10; Hf -3.55 2.01 2.78; Zr -7.28 2.07 2.93; Zr -8.66 5.26 3.03; Hf -5.16 5.31 3.10; O -6.90 4.12 3.55; O -1.76 1.13 3.88; O -3.23 5.17 3.92; O -4.08 2.55 4.65; O -8.02 5.89 4.97; O -6.81 2.14 5.09; O -8.93 3.35 5.63; Hf -6.99 4.17 5.74; Zr -3.49 4.26 5.84; Zr -1.39 1.23 5.96; Hf -5.14 1.29 6.02; O -6.97 0.03 6.45; O -5.23 3.44 6.73; O -3.20 1.05 6.84; O -7.58 4.70 7.62; O -8.05 1.82 7.91; O -3.03 4.28 8.01; O -5.17 5.48 8.60; Hf -7.01 0.09 8.68; Zr -3.50 0.16 8.80; Zr -4.88 3.36 8.88"}, "run_times": ["r²SCAN+rVV10 relaxation of the film's bulk crystal in VASP (12 atoms): 830 s on 32 vCPUs (AMD EPYC).", "r²SCAN+rVV10, PBEsol, LDA, RPBE, TASK band edges of the film's bulk crystal in VASP (12 atoms): 117 s on 32 vCPUs (AMD EPYC).", "HSE06 band edges of the film's bulk crystal in VASP (12 atoms): 3,415 s on 32 vCPUs (AMD EPYC).", "r²SCAN+rVV10 Berry phases and PBEsol optical permittivity of the film's bulk crystal in VASP (12 atoms): 938 s on 32 vCPUs (AMD EPYC).", "r²SCAN+rVV10 relaxation of an electrode's bulk crystal in VASP (2 atoms): 217 s on 16 vCPUs (AMD EPYC).", "r²SCAN+rVV10 relaxation and single points of a molecule in VASP (2 atoms): 313 s on 16 vCPUs (AMD EPYC).", "search for an interface's structure with the learned potential PET-MAD, 2 runs (78 atoms): 348 to 415 s each on 32 vCPUs (AMD EPYC).", "first relaxation of a capacitor with the learned potential PET-MAD, 5 runs (90 to 114 atoms): 17 to 27 s each on 8 vCPUs (AMD EPYC, Intel Xeon).", "r²SCAN+rVV10 relaxation of a capacitor in VASP, with steps from PET-MAD, 8 runs (90 to 114 atoms): 1,007 to 3,214 s each on 32 vCPUs (AMD EPYC, Intel Xeon).", "search for a defect's site with the learned potential PET-MAD (114 atoms): 109 s on 32 vCPUs (AMD EPYC).", "r²SCAN+rVV10 single point of a capacitor in VASP, with Bader charges by critic2, 2 runs (113 to 114 atoms): 701 to 1,616 s each on 32 vCPUs (AMD EPYC, Intel Xeon).", "PBEsol, LDA, RPBE single points of a capacitor in VASP, 2 runs (113 to 114 atoms): 815 to 1,032 s each on 32 vCPUs (AMD EPYC).", "PBEsol single point of a capacitor in VASP, 2 runs (113 to 114 atoms): 951 to 1,480 s each on 32 vCPUs (AMD EPYC).", "r²SCAN+rVV10 single point of a capacitor with spin in VASP, 2 runs (113 to 114 atoms): 1,820 to 10,311 s each on 32 vCPUs (AMD EPYC, Intel Xeon).", "r²SCAN+rVV10 single point of a capacitor with spin in VASP, with no result: 13,573 s on 32 vCPUs (AMD EPYC).", "TASK single point of a capacitor in VASP (114 atoms): 727 s on 32 vCPUs (Intel Xeon).", "r²SCAN+rVV10 band edges and Berry phase of a crystal that repeats the film's middle in VASP (12 atoms): 73 s on 32 vCPUs (AMD EPYC)."]}